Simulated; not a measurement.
{"reaction": "Hf(CH3)2Cl2 + Al(CH3)3 → Hf(CH3)3Cl + Al(CH3)2Cl", "what": "Exchange of ligands in the gas: Cl on Hf changes places with CH3 on the Al of Al(CH3)3.", "about": "One reaction of two uncharged molecules in the gas. The first is a precursor for atomic layer or chemical vapour deposition, a fragment of one or the product of its earlier exchanges, and the other a co-reactant, etchant, by-product or radical that it may meet. Such reactions run where doses overlap, and are only analogues of those on a surface. The reaction was listed by rule, so the same pair may react faster in another way, and its molecules may never have been made. Each is taken as a monomer, though some, such as BH3 and many of Al's, dimerise. Formulas show which atoms are joined, and no multiple bonds.", "method": {"program": "PySCF 2.15.1, in Gaussian basis sets with density fitting. Elements beyond Kr have scalar-relativistic core potentials, and lighter ones no relativity.", "search": "The learned potential OrbMol-v2 searched each molecule's shapes, conformers and spins. It sought the path from random guesses with the bonds half made, and by drawing the free molecules together, and followed each saddle down on both sides. Isomers of one complex are taken to interconvert freely.", "structures": "The lowest few forms of each molecule and the lowest path's saddles were relaxed in ωB97X-D3(BJ), in def2-TZVP with def2-SVP on C and H. So were that path's intermediates, and the reactants' complex and the deepest one where the potential binds them by over 34 kJ/mol, in one whole spin. That functional also gave the harmonic vibrations (by finite differences), the dipoles, the Mayer bond orders and the Hirshfeld charges, whose free atoms are spherical, spin-restricted Hartree–Fock ones.", "energies": "Single points on those structures in def2-TZVPD, with no counterpoise correction. ωB97M-V is the main method, and each molecule has the spin that is lowest in it. Open shells are unrestricted, and so is a singlet saddle, pair's complex or molecule with a partly filled d shell, where ωB97X-D3(BJ) finds that lower. Those states were tested for stability only in that functional, from which the others start. The d⁰ molecules of Cr, Ru and Os were tested too, unless a doubt says otherwise, but are taken as open shells only where all four functionals prefer that by 8 kJ/mol or more, since exact exchange favours it. Other singlet molecules are restricted and untested. r²SCAN has no exact exchange, and usually puts barriers too low. Spin–orbit coupling is left out, but for the levels of free O, OH and halogen atoms, which are from separate first-order PBE0 runs in our DFT code.", "CCSD(T)": "On restricted Hartree–Fock orbitals with a frozen core, in def2-TZVPP, plus MP2's change on going to def2-QZVPP. It isn't extrapolated to a complete basis. Transition metals' outer s and p shells, and the d shells of Ga to Br and In to I, are correlated in these valence bases with no counterpoise correction, which overbinds their saddles and complexes (by up to 26 kJ/mol, or 39%, in a few tests in MP2).", "thermal_terms": "Ideal gases at 1 bar, of rigid rotors with unscaled harmonic vibrations, each in one conformer. The entropy of modes under about 100 cm⁻¹ is damped by Grimme's formula. All the methods share these terms.", "rates": "Transition-state theory from the free reactants over each saddle, with Eckart's tunnelling. That is in series with their meeting, as hard spheres 5 Å across, and with the products' parting, by detailed balance with such a meeting (or for a single product, with its falling apart at kT/h). They're forward rates, in the limit of high pressure, with any complex in a steady state. An error of 10 kJ/mol changes one eightfold at 300 °C. The shared entropies' error can be tenfold too, and isn't in the spread."}, "known_errors": ["Against measurements on small molecules, ωB97M-V missed three of our five marks. Its reaction enthalpies are off by 7 kJ/mol on average (8%) in 27 cases with no transition metal, which passed, and by 20 (24%) in 14 with one, which missed. Its 16 rates of abstraction are off threefold on average, which passed. Its 12 other rates are off twentyfold, and their changes between like cases by 106%, which missed. The worst are its only two of transition metals: Ti(NMe2)4 with NH3 is ten million times too slow, for no known reason, and Fe(CO)4 with H2, which changes spin, 20,000 times too fast. Its 20 activation energies are off by 7 kJ/mol (42%), which missed. In that order CCSD(T), which lacks that Ti case, is off by 6%, 16%, elevenfold, eightfold and 21%. Four more cases have no calculated rate. Nearly all the rates are of silanes and germanes, and none is of Mo, W, Ru, Rh or Ir, nor of an exchange between centres, a silylation, an addition to an oxo or a transfer of O.", "In 47 random cases with a rate, most of them small, a separate search from other random starts gave one over ten times higher in 1 (2%), by 300,000 times, and over ten times lower in 2.", "DFT refines only the potential's lowest saddle for a stage, unless that fails. "], "molecules": {"Hf(CH3)2Cl2": {"spin": "singlet", "reacting_bonds": ["Hf–Cl 2.34 Å, order 1.10"], "charges_e": ["Hf +0.72"], "dipole_D": 1.64, "symmetry_number": 2}, "Al(CH3)3": {"spin": "singlet", "reacting_bonds": ["Al–C 1.96 Å, order 1.05"], "dipole_D": 0.01, "symmetry_number": 6}, "Hf(CH3)3Cl": {"spin": "singlet", "reacting_bonds": ["Hf–C 2.20 Å, order 1.03"], "charges_e": ["Hf +0.76"], "dipole_D": 1.67, "symmetry_number": 3}, "Al(CH3)2Cl": {"spin": "singlet", "reacting_bonds": ["Al–Cl 2.11 Å, order 1.14"], "charges_e": ["Al +0.58"], "dipole_D": 2.18, "symmetry_number": 2}}, "reaction_enthalpy_at_298_K_kJ_mol": {"ωB97M-V": 34.3, "PW6B95-D3(BJ)": 36.1, "PBE0-D3(BJ)": 35.4, "r²SCAN-D4": 35.4, "CCSD(T)": 35.7, "range": "1.8 kJ/mol, 5% of their mean size", "signs": "agree"}, "of_which_zero_point_kJ_mol": -3.1, "reaction_entropy_at_298_K_J_mol_K": 18.7, "ωB97M-V_reaction_free_energy_at_1_bar_kJ_mol": {"100 °C": 27.5, "200 °C": 25.8, "300 °C": 24.1, "400 °C": 22.4}, "paths": [{"whole_spin": "singlet", "tries": 128, "path": "The lowest that one search found. A lower one may exist.", "another_search": "Those tries were in two searches, and the other's path is 2.2 powers of ten slower at 300 °C in ωB97M-V.", "stages": [{"no_barrier": "On the potential the free products can fall together into the reactants' complex with no barrier. ωB97X-D3(BJ) single points at 24 places on that approach, from +3 to -143 kJ/mol over those molecules in their lowest spins, show none over 4 kJ/mol, though one between two of them wouldn't show, and that functional and basis tend to bind more than ωB97M-V does."}], "lowest_complexes_found": [{"what": "an intermediate with both the old and the new bonds, off the path that was found", "enthalpy_over_the_free_reactants_at_298_K_kJ_mol": {"ωB97M-V": -55.9, "PW6B95-D3(BJ)": -59.6, "PBE0-D3(BJ)": -54.1, "r²SCAN-D4": -52.0, "range": "7.6 kJ/mol, 14% of their mean size", "signs": "agree"}, "entropy_at_298_K_J_mol_K": -186.5, "parting": ["Hf–Cl 2.61 Å, order 0.51", "Al–C 2.03 Å, order 0.79"], "forming": ["Hf–C 2.59 Å, order 0.37", "Al–Cl 2.28 Å, order 0.65"], "other_bonds_between_the_two": ["Hf–Al 2.82 Å, order 0.16", "Hf–C 2.77 Å, order 0.23"], "charge_on_the_first_reactants_atoms_e": -0.08}]}], "rates": {"caution": "Some of these results are doubtful; see the notes after them.", "no_saddle": "The methods enter only by the reaction's free energy, so their agreement says nothing of the rate's error.", "°C": [100, 200, 300, 400], "log10_rate_constant_cm3_per_molecule_and_s": {"ωB97M-V": [-13.4, -12.4, -11.7, -11.2], "PW6B95-D3(BJ)": [-13.7, -12.6, -11.8, -11.3], "PBE0-D3(BJ)": [-13.6, -12.5, -11.8, -11.3], "r²SCAN-D4": [-13.6, -12.5, -11.8, -11.3], "CCSD(T)": [-13.6, -12.5, -11.8, -11.3], "range": [0.3, 0.2, 0.1, 0.1]}, "ωB97M-V_log10_chance_per_collision": [-3.9, -2.9, -2.2, -1.8], "ωB97M-V_limited_at_300_°C_by": "the products' parting, so this is only a ceiling, and the need to line up can make the real rate far lower", "notes_on_the_results": {"caution": ["The other search's path has a saddle, whose enthalpy in ωB97M-V is -13 kJ/mol over the free reactants, and gives a log10 rate constant of -13.9 at 300 °C. The path here may go through as narrow a pass, whose entropy its ceiling leaves out, so the real rate may be as low as that."]}}, "doubts": ["Some of these results are doubtful; see the notes after them."], "notes_on_the_results": {"doubts": ["The other search's path has a saddle, whose enthalpy in ωB97M-V is -13 kJ/mol over the free reactants, and gives a log10 rate constant of -13.9 at 300 °C. The path here may go through as narrow a pass, whose entropy its ceiling leaves out, so the real rate may be as low as that."]}, "run_times": ["search over shapes, conformers and spins, with the learned potential OrbMol-v2, 4 runs (10 to 14 atoms): 26 to 33 s each on 4 vCPUs (AMD EPYC, Intel Xeon).", "ωB97X-D3(BJ) relaxations and vibrations, and single points in four functionals, in PySCF, 2 runs (11 to 14 atoms): 337 to 403 s each on 8 vCPUs (AMD EPYC, Intel Xeon).", "ωB97X-D3(BJ) relaxations and vibrations, and single points in four functionals, in PySCF, 2 runs (10 to 13 atoms): 141 to 320 s each on 4 vCPUs (AMD EPYC).", "search for a reaction's path, with the learned potential OrbMol-v2, 2 runs (24 atoms): 766 to 890 s each on 16 vCPUs (AMD EPYC).", "ωB97X-D3(BJ) saddle search and vibrations, and single points in four functionals, in PySCF (24 atoms): 1,329 s on 16 vCPUs (AMD EPYC).", "ωB97X-D3(BJ) single points along a path, in PySCF, 2 runs (24 atoms): 708 to 711 s each on 16 vCPUs (AMD EPYC, Intel Xeon).", "ωB97X-D3(BJ) relaxation of a complex, its vibrations, and single points in four functionals, in PySCF, 3 runs (24 atoms): 2,065 to 2,690 s each on 16 vCPUs (AMD EPYC, Intel Xeon).", "CCSD(T) in a triple-zeta basis, and MP2 in that and a quadruple-zeta one, in PySCF, 2 runs (11 to 14 atoms): 926 to 1,024 s each on 16 vCPUs (AMD EPYC).", "CCSD(T) in a triple-zeta basis, and MP2 in that and a quadruple-zeta one, in PySCF, 2 runs (10 to 13 atoms): 167 to 398 s each on 8 vCPUs (AMD EPYC)."]}